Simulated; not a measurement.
{"series": "added HX (1.5 per nm², or 2/3 for each (1×1) cell of the unreconstructed face), on bare monoclinic HfO₂(-111)", "what_changes": "the halogen X", "about": "These values are gathered from the members' own records, and the series may have further members that aren't given here. A pair of members is compared in the methods that have both. The methods disagree on it if two put it in opposite orders, each by more than any stated margin, and it's otherwise too close to tell if one is within that margin. Signs are counted likewise. A percentage is null where the mean size is within the margin. Agreement between methods doesn't show that they're right.", "quantities": [{"quantity": "the mean energy of HX(g) → HX(surface, split or whole), in eV", "methods_and_checks": ["r²SCAN+rVV10, on the lowest structures that a search on learned potentials and DFT's relaxations found. A mean or a change counts from the starting surface. RPBE, rev-vdW-DF2 and HSE06 are single points on the r²SCAN+rVV10 structures and lattice, and of those only rev-vdW-DF2 has dispersion. The cell keeps the untreated lattice, so a modified layer can be strained. Energies have no zero-point, thermal or spin–orbit terms, and none is a barrier. These values haven't been checked against measurements."], "members": [{"member": "F", "note": "The added atoms lie on the surface, and break none of its back bonds. Still whole: 0 of the 2 HF.", "r²SCAN+rVV10": -2.22, "RPBE": -1.44, "rev-vdW-DF2": -1.94, "HSE06": -1.88}, {"member": "Cl", "note": "The added atoms lie on the surface, and break none of its back bonds. Still whole: 0 of the 2 HCl.", "r²SCAN+rVV10": -2.22, "RPBE": -1.23, "rev-vdW-DF2": -1.92, "HSE06": -1.84}, {"member": "Br", "note": "The added atoms lie on the surface, and break none of its back bonds. Still whole: 0 of the 2 HBr.", "r²SCAN+rVV10": -2.31, "RPBE": -1.27, "rev-vdW-DF2": -1.98, "HSE06": -1.92}], "agreement": {"margin": 0.03, "all methods": {"on_each_member's_sign": {"agree": 3, "disagree": 0}, "on_each_pair's_order": {"agree": 1, "disagree": 1, "too_close_to_tell": 1}}, "RPBE against r²SCAN+rVV10": {"on_each_member's_sign": {"agree": 3, "disagree": 0}, "on_each_pair's_order": {"agree": 1, "disagree": 1, "too_close_to_tell": 1}, "mean_difference": 0.937, "mean_absolute_difference_as_percent_of_the_mean_size": 41.6, "mean_absolute_difference_in_changes_between_members_as_percent_of_their_mean_size": 288.9}, "rev-vdW-DF2 against r²SCAN+rVV10": {"on_each_member's_sign": {"agree": 3, "disagree": 0}, "on_each_pair's_order": {"agree": 2, "disagree": 0, "too_close_to_tell": 1}, "mean_difference": 0.303, "mean_absolute_difference_as_percent_of_the_mean_size": 13.5, "mean_absolute_difference_in_changes_between_members_as_percent_of_their_mean_size": 55.6}, "HSE06 against r²SCAN+rVV10": {"on_each_member's_sign": {"agree": 3, "disagree": 0}, "on_each_pair's_order": {"agree": 2, "disagree": 0, "too_close_to_tell": 1}, "mean_difference": 0.37, "mean_absolute_difference_as_percent_of_the_mean_size": 16.4, "mean_absolute_difference_in_changes_between_members_as_percent_of_their_mean_size": 55.6}}}, {"quantity": "the rise of the vacuum level over the slab's inside, in eV", "methods_and_checks": ["r²SCAN+rVV10, on the lowest structures that a search on learned potentials and DFT's relaxations found. A mean or a change counts from the starting surface. RPBE, rev-vdW-DF2 and HSE06 are single points on the r²SCAN+rVV10 structures and lattice, and of those only rev-vdW-DF2 has dispersion. The cell keeps the untreated lattice, so a modified layer can be strained. Energies have no zero-point, thermal or spin–orbit terms, and none is a barrier. These values haven't been checked against measurements."], "members": [{"member": "F", "r²SCAN+rVV10": -0.02, "RPBE": -0.01, "rev-vdW-DF2": -0.03, "HSE06": -0.01}, {"member": "Cl", "r²SCAN+rVV10": 0.12, "RPBE": 0.16, "rev-vdW-DF2": 0.11, "HSE06": 0.13}, {"member": "Br", "r²SCAN+rVV10": 0.24, "RPBE": 0.28, "rev-vdW-DF2": 0.21, "HSE06": 0.25}], "agreement": {"margin": 0.03, "all methods": {"on_each_member's_sign": {"agree": 2, "disagree": 0, "too_close_to_tell": 1}, "on_each_pair's_order": {"agree": 3, "disagree": 0}}, "RPBE against r²SCAN+rVV10": {"on_each_member's_sign": {"agree": 2, "disagree": 0, "too_close_to_tell": 1}, "on_each_pair's_order": {"agree": 3, "disagree": 0}, "mean_difference": 0.03, "mean_absolute_difference_as_percent_of_the_mean_size": 23.7, "mean_absolute_difference_in_changes_between_members_as_percent_of_their_mean_size": 11.5}, "rev-vdW-DF2 against r²SCAN+rVV10": {"on_each_member's_sign": {"agree": 2, "disagree": 0, "too_close_to_tell": 1}, "on_each_pair's_order": {"agree": 3, "disagree": 0}, "mean_difference": -0.0167, "mean_absolute_difference_as_percent_of_the_mean_size": 13.2, "mean_absolute_difference_in_changes_between_members_as_percent_of_their_mean_size": 7.7}, "HSE06 against r²SCAN+rVV10": {"on_each_member's_sign": {"agree": 2, "disagree": 0, "too_close_to_tell": 1}, "on_each_pair's_order": {"agree": 3, "disagree": 0}, "mean_difference": 0.01, "mean_absolute_difference_as_percent_of_the_mean_size": 7.9, "mean_absolute_difference_in_changes_between_members_as_percent_of_their_mean_size": 0.0}}}, {"quantity": "the energy to take off H₂O(g), in eV", "methods_and_checks": ["r²SCAN+rVV10. Each value is one local removal from the lowest structure that a search found, with ligands from within 5 Å. What stays behind was only relaxed, so a value is an upper bound, and can jump by several eV between members with the atom that was within reach and how well its hole heals. All the methods share those structures, so their agreement doesn't make such a jump a trend in etching. None has been checked against a measurement. RPBE, rev-vdW-DF2 and HSE06 are single points on the r²SCAN+rVV10 structures and lattice, and of those only rev-vdW-DF2 has dispersion. The cell keeps the untreated lattice, so a modified layer can be strained. Energies have no zero-point, thermal or spin–orbit terms, and none is a barrier."], "members": [{"member": "F", "note": "Bonds cut: 3 Hf–O and 2 O–H. It had none of its 2 ligands, and took 2 from other atoms. With the rest in its lowest known form it would be 1.74 eV in r²SCAN+rVV10.", "r²SCAN+rVV10": 2.42, "RPBE": 1.58, "rev-vdW-DF2": 2.18, "HSE06": 2.12}, {"member": "Cl", "note": "Bonds cut: 3 Hf–O and 2 O–H. It had none of its 2 ligands, and took 2 from other atoms. With the rest in its lowest known form it would be 2.02 eV in r²SCAN+rVV10.", "r²SCAN+rVV10": 2.95, "RPBE": 1.93, "rev-vdW-DF2": 2.64, "HSE06": 2.59}, {"member": "Br", "note": "Bonds cut: 3 Hf–O and 2 O–H. It had none of its 2 ligands, and took 2 from other atoms. With the rest in its lowest known form it would be 2.13 eV in r²SCAN+rVV10.", "r²SCAN+rVV10": 3.03, "RPBE": 2.0, "rev-vdW-DF2": 2.72, "HSE06": 2.67}], "agreement": {"margin": 0.03, "all methods": {"on_each_member's_sign": {"agree": 3, "disagree": 0}, "on_each_pair's_order": {"agree": 3, "disagree": 0}}, "RPBE against r²SCAN+rVV10": {"on_each_member's_sign": {"agree": 3, "disagree": 0}, "on_each_pair's_order": {"agree": 3, "disagree": 0}, "mean_difference": -0.963, "mean_absolute_difference_as_percent_of_the_mean_size": 34.4, "mean_absolute_difference_in_changes_between_members_as_percent_of_their_mean_size": 31.1}, "rev-vdW-DF2 against r²SCAN+rVV10": {"on_each_member's_sign": {"agree": 3, "disagree": 0}, "on_each_pair's_order": {"agree": 3, "disagree": 0}, "mean_difference": -0.287, "mean_absolute_difference_as_percent_of_the_mean_size": 10.2, "mean_absolute_difference_in_changes_between_members_as_percent_of_their_mean_size": 11.5}, "HSE06 against r²SCAN+rVV10": {"on_each_member's_sign": {"agree": 3, "disagree": 0}, "on_each_pair's_order": {"agree": 3, "disagree": 0}, "mean_difference": -0.34, "mean_absolute_difference_as_percent_of_the_mean_size": 12.1, "mean_absolute_difference_in_changes_between_members_as_percent_of_their_mean_size": 9.8}}}]}